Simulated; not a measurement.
{"title": "Ordered monolayers of R–COOH (R = 12,12,12-trifluorododecyl) on bare Au(111)", "method": "Plane-wave PAW DFT in VASP 6.6.1, at 0 K with no vibrations. rev-vdW-DF2 relaxed the structures, and r²SCAN+rVV10, optB88-vdW and BEEF-vdW are single points on those. The three vdW-DFs use VASP's recommended PAW datasets at 500 eV, and r²SCAN+rVV10 harder ones at 600 eV. The single points have real-space projectors, a dipole correction and on a metal a finer mesh of k-points than the relaxations. Smearing is Gaussian, of 0.15 eV on a metal and otherwise 0.03, and energies are extrapolated to none. At each density, rigid molecules with extended chains were packed from random starts, the learned potential PET-MAD-S with D3 relaxed and varied the best of those, and DFT relaxed the lowest few. The free molecule is the lowest of up to four conformers, with its chain extended.", "known_errors": "This kind of calculation missed our marks against measured monolayers, each of which was compared at its measured density, or else at the one with the lowest energy per molecule. For 33 layers the change of work function was off by 0.5 to 0.6 eV (69 to 87%, by the functional), mostly too negative, which is about as poor as guessing one value. Only 8 of those were measured from a clean face, and there rev-vdW-DF2 was off by 0.4 eV (56%). The tilts of 22 were off by 23° (109%), mostly too large. The thicknesses of 13 were off by 18%, and the densities of 18 by 19%, both mostly too small. The energies are unchecked. A second, harder search of 55 random layers found a packing over 0.1 eV lower for 3 of them, by up to 0.3 eV (16%). It moved their changes of work function, which depend strongly on the packing, by about 0.14 eV (12%) on average, and by up to 1.6 eV. Finer k-points moved 16 layers' energies by at most 0.02 eV (0.3% on average). The layer is a perfect crystal with at most three molecules in its cell, on a flat face. So small a cell can space the heads unevenly, which overstates a layer's crowding. A real layer has disordered chains, domains and pinholes, and may rebuild the face, as thiolates do on Cu, Ag and Au by binding adatoms. The search started from the stated form of the head, with acidic protons free to move, so another form may be lower. No barrier to forming the layer, or to its falling apart, was calculated. The energies leave out the entropy that a gas loses on binding, and any solvent, so they don't by themselves say which density forms. ", "face": {"name": "bare Au(111)", "made": "The slab was cut from the bulk crystal, with 4 atomic layers. The lowest 2 are held at the bulk's places. It keeps the lattice constants of r²SCAN+rVV10, and was relaxed again in each layer's own cell.", "caveat": "The slab lacks the real face's herringbone reconstruction."}, "molecule": {"formula": "C₁₃H₂₃F₃O₂", "smiles": "OC(=O)CCCCCCCCCCCC(F)(F)F", "R": "12,12,12-trifluorododecyl"}, "equation": "R–COOH → RCOO* + ½ H₂", "notation": "* marks what is on the face, and a negative energy is downhill from the clean face and the gas. A tilt is from the face's normal, and the thickness runs from the clean face's highest atom to each molecule's highest, both other than H, and is averaged over the cell's molecules. The change of work function is that of the vacuum level over the face, against that under the slab.", "layers": [{"molecules_per_nm²": 4.58, "area_per_molecule_Å²": 21.8, "molecules_in_the_cell": 1, "k_points": "9×9", "energy_of_the_equation_per_molecule_eV": {"rev-vdW-DF2": -0.72, "r²SCAN+rVV10": -0.84, "optB88-vdW": -1.25, "BEEF-vdW": -0.32}, "energy_per_area_in_rev-vdW-DF2_eV_per_nm²": -3.3, "change_of_work_function_eV": {"rev-vdW-DF2": 0.61, "r²SCAN+rVV10": 0.77, "optB88-vdW": 0.68, "BEEF-vdW": 0.9}, "work_function_of_the_clean_slab_eV": {"rev-vdW-DF2": 5.44, "r²SCAN+rVV10": 5.25, "optB88-vdW": 5.46, "BEEF-vdW": 5.34}, "tilt_of_each_tail_degrees": [37], "thickness_Å": 16.5, "gauche_bonds_within_the_cell's_tails": 0, "each_molecule's_bonds_to_the_face_Å": ["O–Au 2.22, O–Au 2.26"], "packings_relaxed_with_the_potential": 61, "DFT's_other_packings_above_it_eV_per_molecule": [0.01, 0.1]}, {"molecules_per_nm²": 3.92, "area_per_molecule_Å²": 25.5, "molecules_in_the_cell": 2, "k_points": "4×9", "energy_of_the_equation_per_molecule_eV": {"rev-vdW-DF2": -0.65, "r²SCAN+rVV10": -0.75, "optB88-vdW": -1.15, "BEEF-vdW": -0.31}, "energy_per_area_in_rev-vdW-DF2_eV_per_nm²": -2.6, "change_of_work_function_eV": {"rev-vdW-DF2": 0.5, "r²SCAN+rVV10": 0.63, "optB88-vdW": 0.54, "BEEF-vdW": 0.75}, "work_function_of_the_clean_slab_eV": {"rev-vdW-DF2": 5.49, "r²SCAN+rVV10": 5.3, "optB88-vdW": 5.51, "BEEF-vdW": 5.39}, "tilt_of_each_tail_degrees": [44, 44], "thickness_Å": 15.0, "gauche_bonds_within_the_cell's_tails": 0, "each_molecule's_bonds_to_the_face_Å": ["O–Au 2.23, O–Au 2.24", "O–Au 2.24, O–Au 2.28"], "packings_relaxed_with_the_potential": 80, "DFT's_other_packings_above_it_eV_per_molecule": [0.18, 0.28]}, {"molecules_per_nm²": 3.43, "area_per_molecule_Å²": 29.1, "molecules_in_the_cell": 1, "k_points": "7×8", "energy_of_the_equation_per_molecule_eV": {"rev-vdW-DF2": -0.69, "r²SCAN+rVV10": -0.77, "optB88-vdW": -1.18, "BEEF-vdW": -0.36}, "energy_per_area_in_rev-vdW-DF2_eV_per_nm²": -2.4, "change_of_work_function_eV": {"rev-vdW-DF2": 0.03, "r²SCAN+rVV10": 0.16, "optB88-vdW": 0.07, "BEEF-vdW": 0.26}, "work_function_of_the_clean_slab_eV": {"rev-vdW-DF2": 5.46, "r²SCAN+rVV10": 5.26, "optB88-vdW": 5.48, "BEEF-vdW": 5.35}, "tilt_of_each_tail_degrees": [51], "thickness_Å": 13.8, "gauche_bonds_within_the_cell's_tails": 0, "each_molecule's_bonds_to_the_face_Å": ["O–Au 2.24, O–Au 2.26"], "packings_relaxed_with_the_potential": 78, "DFT's_other_packings_above_it_eV_per_molecule": [0.08, 0.11]}], "between_the_densities": {"molecules_per_nm²_with_the_lowest_energy_per_molecule": {"rev-vdW-DF2": 4.58, "r²SCAN+rVV10": 4.58, "optB88-vdW": 4.58, "BEEF-vdW": 3.43}, "one_density_is_within_0.05_eV_of_the_lowest_in_every_method": true, "energy_of_each_added_molecule_eV": {"from 3.43 to 3.92 per nm²": {"rev-vdW-DF2": -0.4, "r²SCAN+rVV10": -0.7, "optB88-vdW": -0.9, "BEEF-vdW": 0.1}, "from 3.92 to 4.58 per nm²": {"rev-vdW-DF2": -1.1, "r²SCAN+rVV10": -1.3, "optB88-vdW": -1.9, "BEEF-vdW": -0.4}}, "note": "An added molecule's energy is a small difference between two layers, which magnifies their errors several times."}, "structure_of_one_layer": {"molecules_per_nm²": 3.92, "cell_Å": [[-2.899, 10.044, 0.0], [-4.349, -2.511, 0.0], [0.0, 0.0, 42.0]], "atoms_Å": ["Au -2.90 6.70 1.00 held", "Au -5.80 3.35 3.37 held", "Au -4.39 2.56 5.78", "Au -2.95 1.65 8.06", "Au -5.80 6.70 1.00 held", "Au -4.35 5.86 3.37 held", "Au -2.91 5.01 5.78", "Au -1.56 4.18 8.15", "Au -1.45 4.18 1.00 held", "Au -4.35 0.84 3.37 held", "Au -2.92 0.01 5.72", "Au -1.54 -0.85 8.13", "Au -4.35 4.18 1.00 held", "Au -2.90 3.35 3.37 held", "Au -1.45 2.53 5.73", "Au -4.44 -0.86 8.15", "Au -4.35 -0.84 1.00 held", "Au -2.90 -1.67 3.37 held", "Au -4.38 7.53 5.73", "Au -2.98 6.73 8.10", "Au -2.90 1.67 1.00 held", "Au -1.45 0.84 3.37 held", "Au 0.01 0.02 5.80", "Au -5.88 6.69 8.21", "Au -1.45 -0.84 1.00 held", "Au -2.90 8.37 3.37 held", "Au -5.81 5.05 5.76", "Au -4.44 4.18 8.21", "O 0.13 2.11 10.33", "C -0.20 3.26 10.79", "O -1.08 4.06 10.33", "C 0.57 3.76 12.00", "C 1.80 2.94 12.38", "C 2.52 3.57 13.56", "C 3.70 2.77 14.09", "C 4.38 3.47 15.27", "C 5.49 2.65 15.93", "C 6.14 3.38 17.10", "C 7.20 2.56 17.83", "C 7.81 3.29 19.02", "C 8.83 2.44 19.78", "C 9.39 3.18 21.00", "C 10.36 2.35 21.80", "F 11.44 1.94 21.04", "F 9.78 1.21 22.29", "F 10.87 3.04 22.86", "H 0.84 4.81 11.77", "H -0.14 3.82 12.85", "H 2.49 2.87 11.51", "H 1.50 1.90 12.61", "H 2.86 4.59 13.28", "H 1.80 3.73 14.39", "H 3.35 1.77 14.40", "H 4.43 2.60 13.27", "H 3.62 3.71 16.03", "H 4.79 4.44 14.93", "H 6.27 2.40 15.18", "H 5.07 1.69 16.28", "H 5.35 3.68 17.83", "H 6.59 4.33 16.75", "H 7.99 2.27 17.12", "H 6.74 1.61 18.18", "H 7.01 3.61 19.71", "H 8.29 4.22 18.67", "H 9.65 2.15 19.11", "H 8.35 1.50 20.12", "H 8.58 3.49 21.68", "H 9.93 4.10 20.69", "O -4.31 4.63 10.44", "C -4.79 5.69 10.97", "O -5.53 6.57 10.42", "C -4.45 5.95 12.43", "C -3.06 5.47 12.86", "C -2.72 5.91 14.29", "C -1.34 5.43 14.75", "C -0.94 5.89 16.15", "C 0.45 5.39 16.56", "C 0.87 5.84 17.96", "C 2.26 5.34 18.37", "C 2.65 5.80 19.78", "C 4.02 5.28 20.24", "C 4.29 5.66 21.69", "C 5.57 5.09 22.24", "F 6.67 5.50 21.52", "F 5.59 3.72 22.22", "F 5.79 5.47 23.53", "H -4.56 7.04 12.59", "H -5.24 5.47 13.04", "H -2.30 5.85 12.16", "H -3.02 4.37 12.78", "H -2.76 7.02 14.35", "H -3.49 5.54 14.99", "H -1.31 4.32 14.71", "H -0.58 5.78 14.02", "H -1.69 5.53 16.89", "H -0.96 6.99 16.20", "H 1.20 5.74 15.82", "H 0.47 4.28 16.52", "H 0.13 5.50 18.70", "H 0.86 6.95 18.00", "H 3.02 5.69 17.64", "H 2.28 4.24 18.33", "H 1.88 5.46 20.50", "H 2.64 6.90 19.83", "H 4.82 5.68 19.59", "H 4.05 4.18 20.13", "H 3.48 5.30 22.35", "H 4.34 6.75 21.82"]}, "run_times": ["rev-vdW-DF2 relaxation of a molecule in VASP, with the learned potential PET-MAD-S choosing the steps, 2 runs (41 atoms): 472 to 849 s each on 32 vCPUs (AMD EPYC).", "single points of a molecule in VASP, in rev-vdW-DF2, optB88-vdW, BEEF-vdW (41 atoms): 527 s on 32 vCPUs (AMD EPYC).", "single points of a molecule in VASP, in r²SCAN+rVV10 (41 atoms): 388 s on 32 vCPUs (Intel Xeon).", "rev-vdW-DF2 relaxation of a molecule in VASP, with the learned potential PET-MAD-S choosing the steps (2 atoms): 160 s on 8 vCPUs (AMD EPYC).", "single points of a molecule in VASP, in rev-vdW-DF2, optB88-vdW, BEEF-vdW (2 atoms): 206 s on 8 vCPUs (AMD EPYC).", "single points of a molecule in VASP, in r²SCAN+rVV10 (2 atoms): 183 s on 8 vCPUs (AMD EPYC).", "search over packings with the learned potential PET-MAD-S and D3, 2 runs (52 to 56 atoms): 203 to 407 s each on 16 vCPUs (AMD EPYC).", "rev-vdW-DF2 relaxation in VASP, with the learned potential PET-MAD-S choosing the steps, 9 runs (52 to 108 atoms): 405 to 4,294 s each on 32 vCPUs (AMD EPYC, Intel Xeon).", "rev-vdW-DF2 relaxation in VASP, with the learned potential PET-MAD-S choosing the steps, 8 runs (12 to 28 atoms): 512 to 1,769 s each on 16 vCPUs (AMD EPYC, Intel Xeon).", "single points in VASP, in rev-vdW-DF2, optB88-vdW, BEEF-vdW, 5 runs (52 to 108 atoms): 1,008 to 4,156 s each on 32 vCPUs (AMD EPYC).", "single points in VASP, in r²SCAN+rVV10, 6 runs (12 to 108 atoms): 1,267 to 11,591 s each on 32 vCPUs (AMD EPYC, Intel Xeon).", "single points in VASP, in rev-vdW-DF2, with spin, 3 runs (52 to 108 atoms): 455 to 1,153 s each on 32 vCPUs (AMD EPYC).", "single points in VASP, in rev-vdW-DF2, optB88-vdW, BEEF-vdW, 5 runs (12 to 28 atoms): 998 to 2,439 s each on 16 vCPUs (AMD EPYC).", "search over packings with the learned potential PET-MAD-S and D3 (108 atoms): 562 s on 32 vCPUs (AMD EPYC)."]}